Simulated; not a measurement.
{"formula": "Sr2Cu2PuS5", "space_group": "C2/m", "property": "magnetic ordering temperature, exchange couplings and magnons", "method": {"name": "r²SCAN linear response, with a classical Monte Carlo", "program": "The DFT code and UppASD 6.0.2", "known_error": "Our tests had too few crystals with such spins to give its error."}, "notes": ["These values belong to the calculated collinear order, which may well not be the real one, and another order would have others.", "The spins are turned slightly, with all the electrons free to relax, and the energy is mapped on E = −Σ J e·e over pairs of unit vectors, so a positive J favours parallel spins.", "The response is on a k-mesh of 432 points, with 112 empty bands and a smearing of 0.1 eV.", "The Curie–Weiss temperature is much rougher than an ordering temperature, and can have the wrong sign where couplings compete.", "The remaining notes are on the crystal's structure and ground state.", "A partly filled 5f shell has several states in r²SCAN, and a calculation can end in one that is up to 0.1 eV per atom above the lowest, with another gap and another ranking of the magnetic orders.", "r²SCAN puts the filled 5f levels of plutonium too high and the empty ones too low, so the real gap may be much wider than r²SCAN's.", "The ground state's two gaps alone don't show whether spin–orbit coupling has inverted the bands.", "r²SCAN can choose the wrong magnetic order, or give one to a crystal that really has none."], "caution": "Some of these results are doubtful; see the notes after them.", "structure": {"cell": {"a": 13.027, "b": 3.99, "c": 9.303, "beta": 116.27}, "sites": [["Sr", "4i", 0.1717, 0, 0.7009], ["Cu", "4i", 0.4399, 0, 0.6987], ["Pu", "2a", 0, 0, 0], ["S", "2d", 0, 0.5, 0.5], ["S", "4i", 0.1554, 0, 0.3082], ["S", "4i", 0.3854, 0, 0.0698]], "relaxed_in": "r²SCAN", "starting_structure": "a guess, made by putting other elements into another crystal's structure, and relaxing or resizing it with learned potentials"}, "values": {"curie_temperature_K": null}, "ground_state": {"method": "r²SCAN", "program": "dft", "energy_above_hull_meV_per_atom": 0, "magnetic_order": "ferromagnetic", "kind_of_order_is_decided_in_this_method": false}, "notes_on_the_results": {"notes": ["Because of the f moments of Pu, none of the figures below is given as a value.", "In this calculation it is a metal, although the ground state has a gap, so what follows are a metal's couplings and may be far from the insulator's. Its spins are Pu 4.00 μB, with what they induce around them. Spin–orbit coupling is left out, and the functional describes the f moments of Pu badly, so what follows may be far from the truth.", "The chief couplings in meV, each with the first atom's number of such neighbours: Pu–Pu −0.47 (2 at 3.99 Å), +0.29 (4 at 6.81 Å), −0.20 (4 at 8.85 Å), +0.32 (4 at 8.91 Å), +0.19 (2 at 9.30 Å), +0.18 (4 at 10.12 Å).", "All of one atom's couplings add up to: Pu +1.08 meV. The model fades them out between 7 and 14 Å, and each sum is of the faded ones, though the chief couplings are given whole.", "Cooled in UppASD, the model ends in a spiral with a period of about 14 Å, 0.77 meV per spin below this order. That gain is 58.8% of the cooled state's energy. In that state the Pu–Pu pairs at 3.99 Å that are parallel in this order have a mean cosine of −0.22, and the Pu–Pu pairs at 8.85 Å that are parallel in this order have a mean cosine of −0.90.", "In a classical Monte Carlo (UppASD) the cooled state orders at 7.2 K, against 10.0 K in mean field. That state isn't the collinear order that was calculated. Couplings from small turns may not hold so far from the calculated order, so they suggest only that turning some spins would lower it. The order's stiffness depends on distant couplings, which fade out of the model between 7 and 14 Å, so the Monte Carlo's figure is rough. The Curie–Weiss temperature is +4.2 K.", "The remaining notes are on the crystal's structure and ground state.", "The ground state's moments on plutonium are the spins alone, without the orbital moments that spin–orbit coupling brings. The real moments on plutonium, and their order, may be quite different, or they may vanish.", "The magnetic order is undecided, since the lowest states are too close to rank with confidence.", "The magnetic order is in doubt, since the runs that ranked the orders may have filled the orbitals differently."]}, "run_times": {"this_property": ["r²SCAN single point (10 atoms, 81 k-points, spin-polarised, light settings): 39 s on 4 vCPUs (AMD EPYC).", "r²SCAN single point with exchange couplings (10 atoms, 432 k-points, spin-polarised): 15 min on 16 vCPUs (Intel Xeon).", "UppASD, classical Heisenberg Monte Carlo temperature scan with the model's ground state (1 spin and 28 couplings per cell, supercells of some thousands of spins): 23 s on 16 vCPUs (AMD EPYC).", "Together these used 4.3 vCPU-hours."]}}